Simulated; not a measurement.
{"film": "amorphous In–Zn oxide (In:Zn = 2:1)", "defect": "one Cl in place of an O", "series": "Cl atoms in place of O in amorphous In–Zn oxide (In:Zn = 2:1), from site to site", "method": "Plane-wave PAW DFT in our DFT code, at the one k-point (¼, ¼, ¼) and at the film's own fixed lattice. r²SCAN found the structures, with the middle of a smooth cutoff at 330 eV in the searches and then at 540 eV. HSE06, DD-PBE0 and HISS are single points at those structures, at 510 eV. DD-PBE0 has 1/ε∞ = 0.246 of exact exchange, by the film's calculated ε∞, and HISS is a double range-separated hybrid. An even number of electrons was relaxed without spin, and then tested for a lower magnetic state in r²SCAN, but not in the hybrids. \"HSE06, relaxed\" is no single point, but has each structure converged again in HSE06. At each charge DFT relaxed starting structures about the site. Where a first round of those gave a form of the wanted sort, with an even number of electrons, a learned potential proposed more. The lowest form of that sort was taken, which needn't be the lowest in the cell. Where hops were searched, it then settled, step by step, into any lower minimum that it reaches with its charge kept, either over less than 0.2 eV or, if that minimum is no hop away, by a way no higher than its lowest hop. The film wasn't annealed about it. At +1 it's the ion Cl⁻ at the chosen O's site, or within 2.5 Å of it. At −1, r²SCAN searched for a form that traps two further electrons on metals, of which one lies within 4.2 Å of that site or of the ion. Where there is none, or the level (+1/−1) lies over the conduction edge, it's a shallow donor as far as this search shows, and any such trap is at most metastable. Its starts had the ion at or beside its site, so that form and level are for an ion that has had no time to diffuse away. Parting into a neutral vacancy and a distant ion is often lower, and is estimated apart, where both were calculated. That adds the vacancy's formation energy to that of the added ion that is its cell's lowest in r²SCAN, with no interaction or barrier. Charge 0 wasn't searched, since all three traps of one electron that we tested gave it to the band in a larger cell. A hop moves the defect by over 1.5 Å, or changes which anions are bonded to each other. It keeps its charge all the way, and in r²SCAN has a barrier back of at least 0.15 eV. Ways on which the charge leaves for a band weren't aimed at, and don't count. A move of under 2.5 Å counts only if the ion both loses a metal and gains one. Changing places with an O was hardly searched. A hop may only cross the void that it's in, and leaving that can take several times as much, so the lowest doesn't show how mobile it is. Its hops were aimed at places between the film's atoms. Most leave its own site vacant, though an O may move in. Those by way of a second vacancy, which may be far lower, weren't searched. A hop's barrier is r²SCAN's highest saddle over the start, with no zero-point energy or correction for images. Where it has several, those within 0.1 eV of that one were tested too, and some lower ones, as where its prefactor is large. Its rate adds the waiting time over any of them that lengthens the wait by a quarter or more in some method. An untested one may still be the slowest. A rate is along that one way, and counts no time in any minimum but the start. A hop's end may fall further. A single hop may be undone, so these aren't the activation energies of diffusion. Climbing-image nudged elastic bands (NEBs) ran towards the likeliest neighbouring minima. A saddle was sought at each hump, and any that converged was relaxed down both sides, until saddles, or NEBs with no hump, joined the two ends, or a few rounds had run. The lowest hops found are given, with each sort of end in turn. Rates are from harmonic transition-state theory with quantum modes and no thermal expansion, times Skodje and Truhlar's tunnelling factor for a parabolic barrier. A prefactor is one saddle's rate divided by exp(−barrier/kT), so it includes the zero-point energy, which the barrier leaves out. Every method's rate has r²SCAN's prefactor, in which any other mode within 15 cm⁻¹ of zero counts as 15. The modes are the whole cell's, at the lower cutoff. Structures and charges are r²SCAN's. A way that was still unjoined after a few rounds of NEBs was dropped, unless those put it under every joined hop, in which case more were run. In, Ga and Zn count as bonded to O, F or N within 2.65, 2.35 and 2.5 Å, and to Cl within 0.35 more. Two anions are bonded within 2.1 Å, or 2.3 with Cl. A metal's count of O leaves out an added O₂. Its bond to O is broken or made if it passes that length by 0.15 Å on both sides.", "film's_making": "The film is modelled by 8 cubic, periodic and stoichiometric cells of 168 atoms, with no surface and no hydrogen of their own. A learned potential cooled each from a melt, at 30 K/ps from 1,900 to 700 K, at no pressure. Most compositions were cooled more slowly, but those like this one then tend to crystallise. r²SCAN relaxed the cells to zero pressure, though a cube keeps a shear stress of about 1 GPa, and aged them: it put a vacancy (neutral, and +2) or a proton at each O, or a hydride beside each metal atom, relaxed, undid that and relaxed again, and kept any form that was over 0.04 eV lower with no O–O or metal–metal bond. A wider search can still find lower ones. A sputtered or ALD film isn't made so, and its structure may differ.", "known_errors": "At 14 sites of seven such defects in two compositions, r²SCAN's search was repeated with about twice the starts and paths. Two, of F and Cl in an O's place, found lower starts and hadn't ended. Of the others' 14 lowest barriers, eight stayed within 0.05 eV, and six fell, by 3 to 23%, so a lower hop is often missed. Converged again in cells four times as large, in r²SCAN at the lower cutoff, 13 barriers moved by 0.06 eV (root mean square; 4% of their mean), and one of them by about 20%. Another, which moves 26 atoms, didn't converge there. At the same structures, 94 r²SCAN barriers, none of them O₂'s, differed in VASP by 0.05 eV (root mean square; 4% of their mean), and the oxide ion's by 9%. Against the RPA at the same structures, 131 barriers of F, Cl, N₂ and the oxide ion differed by 8% in r²SCAN, 4% in HSE06, 5% in DD-PBE0 and 14% in HISS (root mean squares, over their mean of 1.3 eV). These defects' prefactors weren't tested, and nor was the harmonic approximation.", "lab_check": "We know of no measured barrier or rate that is surely this defect's, so these values are unchecked.", "cell": {"atoms": "In48 Zn24 O96", "side_Å": 13.02, "film's_density_g/cm³": 6.48}, "site": "cell 4, site 82 (In2Zn2), an O that was chosen at random, apart from its cell's others", "charges": [{"charge": "+1", "start": {"it_is": "a chloride ion", "its_anions": [{"atom": "Cl", "its_metals_(and_how_many_O_each_has)": "In at 2.53 Å (5 O), Zn at 2.58 Å (3 O), In at 2.76 Å (5 O), In at 2.80 Å (5 O)", "Bader_charge_e": -0.66}]}, "search": "36 relaxations at neighbouring places, 20 NEBs and 15 saddles, some of which may be the same", "hops": [{"hop": "Cl moves to another place", "its_move_Å": 2.21, "its_metals": {"kept": "InZn", "lost": "In2", "gained": "Zn"}, "from_its_site_at_the_start_and_the_end_Å": [0.4, 2.2], "an_O_ends_within_1_Å_of_where_it_was": false, "saddles_on_the_way": 3, "film's_change": {"furthest_move": "Cl by 2.21 Å", "move_over_0.5_Å": "1 Cl, 7 O and 1 Zn", "bonds_broken": "4 In–O and 4 Zn–O", "bonds_made": "2 In–O and 2 Zn–O"}, "saddle": {"its_unstable_mode_moves_most": "Cl", "its_anions": [{"atom": "Cl", "its_metals_(and_how_many_O_each_has)": "Zn at 2.38 Å (3 O), Zn at 2.50 Å (4 O), Zn at 2.68 Å (4 O), In at 2.82 Å (5 O)", "Bader_charge_e": -0.67}], "atoms_within_3.5_Å_of_the_moving_Cl_xyz": "Cl 0.00 0.00 0.00; Zn 1.75 1.16 -1.13; Zn -0.98 1.38 1.84; Zn -1.46 1.93 -1.16; O 0.60 -0.40 2.65; In 0.07 -2.22 1.74; O 0.30 -1.01 -2.64; O -1.84 -2.11 0.74; O 0.30 2.15 -2.00; Zn -2.90 -0.65 0.05; O 2.50 1.53 0.63; O -2.56 0.34 -1.60; Zn 2.33 0.21 2.10; O -1.45 2.87 0.59; In 0.43 -2.81 -1.76; O -3.09 0.84 1.23; O 0.79 -3.35 0.17", "imaginary_wavenumber_cm⁻¹": 61}, "end": {"it_is": "a chloride ion", "its_anions": [{"atom": "Cl", "its_metals_(and_how_many_O_each_has)": "Zn at 2.42 Å (4 O), Zn at 2.44 Å (3 O), In at 2.70 Å (5 O)", "Bader_charge_e": -0.67}]}, "end_over_the_start_eV": {"r²SCAN": 1.42, "HSE06": 1.45, "DD-PBE0": 1.45, "HISS": 1.44, "HSE06, relaxed": 1.45}, "barrier_eV": {"r²SCAN": 1.6, "HSE06": 1.48, "DD-PBE0": 1.48, "HISS": 1.47, "HSE06, relaxed": 1.48}, "barrier's_range_across_methods": {"eV": 0.13, "percent_of_their_mean": 9}, "zero-point_change_eV": 0.01, "other_saddles_that_slow_it": [{"over_r²SCAN's_highest_eV": {"r²SCAN": -0.1, "HSE06": -0.01, "DD-PBE0": -0.01, "HISS": 0.04}, "imaginary_wavenumber_cm⁻¹": 48, "zero-point_change_eV": -0.02, "prefactor_THz": {"100 °C": 14.0, "250 °C": 14.0, "400 °C": 14.0}}], "rates": {"100 °C": {"prefactor_THz": 7.1, "log10_of_the_rate_per_second": {"r²SCAN": -8.8, "HSE06": -7.3, "DD-PBE0": -7.3, "HISS": -7.4, "HSE06, relaxed": -7.2}, "range_in_decades": 1.5}, "250 °C": {"prefactor_THz": 8.1, "log10_of_the_rate_per_second": {"r²SCAN": -2.5, "HSE06": -1.5, "DD-PBE0": -1.5, "HISS": -1.6, "HSE06, relaxed": -1.5}, "range_in_decades": 1.0}, "400 °C": {"prefactor_THz": 8.5, "log10_of_the_rate_per_second": {"r²SCAN": 0.9, "HSE06": 1.7, "DD-PBE0": 1.7, "HISS": 1.6, "HSE06, relaxed": 1.7}, "range_in_decades": 0.8}}, "notes": ["In HSE06, DD-PBE0 and relaxed HSE06 there is little or no barrier back, so the end wouldn't last.", "Its rates count the other saddle given too, while the barrier and the prefactor beside them are those of r²SCAN's highest alone. A height over it is from single points at both saddles, as the search left them, with spin tested only at a narrow gap. Relaxed HSE06 takes HSE06's."]}], "barriers_of_the_other_hops_that_were_found,_in_r²SCAN_at_the_lower_cutoff_eV": [2.54, 2.8, 3.11], "notes": ["While its hops were searched, it settled 0.06 eV under the first search's lowest form, in r²SCAN, and they start from there."]}], "note_on_the_runs": "A run of rough relaxations has up to four, with the time of all and the steps of the longest.", "run_times": ["rough r²SCAN relaxations of a search, in our DFT code, 10 runs (168 atoms): 398 to 1,918 s each on 4 vCPUs (AMD EPYC, AMD EPYC 9755, Intel Xeon).", "rough r²SCAN bands, with their saddles and descents, in our DFT code, 20 runs (168 atoms): 270 to 3,142 s each on 4 vCPUs (AMD EPYC, AMD EPYC 9755, Intel Xeon).", "r²SCAN saddle search and single point, in our DFT code (168 atoms): 579 s on 8 vCPUs (Intel Xeon).", "single points in HSE06, DD-PBE0, HISS, with the search for lower states, in our DFT code, 2 runs (168 atoms): 39 to 44 s each on one H100.", "HSE06 saddle search and single point, in our DFT code (168 atoms): 33 s on one H100.", "r²SCAN relaxation and single point, in our DFT code (168 atoms): 585 s on 8 vCPUs (Intel Xeon).", "HSE06 relaxation and single point, in our DFT code (168 atoms): 22 s on one H100.", "the whole cell's rough r²SCAN force constants, by finite differences, in our DFT code, 2 runs (168 atoms): 11,773 to 15,372 s each on 4 vCPUs (AMD EPYC, AMD EPYC 9755).", "the whole cell's rough r²SCAN force constants, by finite differences, in our DFT code (168 atoms): 205 s on one H100.", "single points in r²SCAN, HSE06, DD-PBE0, HISS, with the search for lower states, in our DFT code, 2 runs (168 atoms): 43 to 57 s each on one H100."]}